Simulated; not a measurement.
{"material": "Im-3m Nb(110) on C2/c Y₂GeO₅(20-1)", "family": "metals on semiconductors and insulators", "design": {"substrate": "Y2GeO5", "film": "Nb", "fit": 1}, "method": "One abrupt interface between two stoichiometric slabs in vacuum, at 0 K, with the film strained to the substrate. Indices are on the axes of each space group's standard setting. Each crystal was relaxed beforehand in r²SCAN+rVV10 in VASP. The learned potential PET-MAD ranked its faces and endings, and with D3 chose the arrangement, and but for magnetic metals and some other magnets set the film's thinning and inner displacements and each slab's far face, which DFT holds as they are. r²SCAN+rVV10 in our DFT code (PAW, 480 eV, dipole correction) relaxed up to 6 Å on each side of the interface, and the same atoms of each slab alone, for up to three pairs of endings. The values are those of the pair with the highest work of separation less the cost of its two cuts, which is the potential's less what the bare slabs gain in DFT. Band edges are those of the unstrained bulk crystals in HSE06, plus any spin–orbit shift from r²SCAN in VASP, lined up by the atoms' potentials in each slab's middle, and followed to the interface along any field there.", "check_against_measurements": {"summary": "The barriers were compared with published measurements on 249 pairs, whatever face was measured and with a pair's two barriers related by its measured gap, and were 0.45 eV off for electrons and 0.53 for holes (root mean square), with the largest misses on wide gaps. Their differences between two substrates under one metal beat predicting none, though for electrons only narrowly without the gaps of over 5 eV, but those between two metals on one substrate didn't: they were 0.44 eV off against 0.38, though 70% of those measured at 0.2 eV or more had the right sign. The works were compared with those of 62 pairs, mostly from liquid drops on ceramics or glass and then raised by 28% (the median by which the solid metals' calculated surface energies exceed their liquids' measured surface tensions), and were 0.76 J/m² too high on average, most of all on nitrides, SiC and diamond, and their differences were worse than predicting none (1.04 against 0.54 J/m²). The dipole is unchecked. Where two metals' barriers were calculated to differ by 0.65 eV or more, the measured difference was typically a third of that, so a ranking of metals is the calculation's, and may not hold in real contacts. The 25 electron barriers that were calculated at 0.6 eV or less, with 1.5 eV or more for holes, were 0.5 eV too low on average. About a fifth of the library was added after this comparison: most of its magnets, ordered alloys and semimetals, every crystal of over 24 atoms, and those with Pr, Nd or a noble gas. Eleven electron barriers with those metals, seven of them Cr's, were then 0.77 eV off, or 0.43 without Cr on BN, which was 2.2 eV too low. Three more were stopped unfinished.", "properties": {"electron barrier": {"bar": "missed, with an error in a change of substrate of 0.63 eV, against a bar of 0.40 and 1.31 for predicting no change", "least_change_taken_as_resolved": "0.65 eV"}, "hole barrier": {"bar": "missed, with an error in a change of substrate of 0.80 eV, against a bar of 0.40 and 1.71 for predicting no change", "least_change_taken_as_resolved": "0.8 eV"}}, "failed": {"a barrier's change between two metals on one substrate": "an error of 0.44 eV, against a bar of 0.40 and 0.38 for predicting no change", "work of separation": "an error in a change of 1.04 J/m², against a bar of 0.45 and 0.54 for predicting no change"}}, "known_limit": "Against measurements of liquid metals on crystals with a gap, this method's works of separation did worse than predicting no change. They are those of ideal, clean faces, and can be many times the measured ones, above all on diamond, SiC and nitrides. Our DFT code often warns that a k-mesh, which is shifted off Γ, lacks the crystal's symmetry. For 107 bulk crystals with that warning, the HSE06 gaps were within 0.1 eV of VASP's. Its effect on the slabs is untested.", "warnings": ["Only those faces of Y₂GeO₅ that have small cells were tried, so it may have one of lower energy.", "Nothing tests how far the two crystals would react in time, or whether this interface could be grown. Other faces, endings or oxygen contents can give very different values."], "caution": "Some of these results are doubtful; see the notes after them.", "substrate": {"formula": "Y2GeO5", "space_group": "C2/c", "lattice_lengths_A": [14.874, 6.804, 10.409], "face": "(20-1)", "cells_in_the_ending": 1, "outer_planes_before_relaxing": "O, YO at 1.2 Å, YGeO at 1.5 Å, O₂ at 1.8 Å", "on_the_relaxed_bare_face": "each element's outermost atom lies at a depth of 0.0 Å for O, 1.1 Å for Y and 1.2 Å for Ge", "hse06_gap_eV": 5.86, "r2scan_rvv10_gap_without_spin_orbit_coupling_eV": 4.73, "spin_orbit_coupling_included": true, "bare_ionisation_energy_eV": 7.55, "bare_electron_affinity_eV": 1.69}, "film": {"formula": "Nb", "space_group": "Im-3m", "lattice_lengths_A": [3.294, 3.294, 3.294], "face": "(110)", "cells_in_the_ending": 1, "outer_planes_before_relaxing": "Nb, Nb at 2.3 Å", "note": "The lattice lengths are the unstrained crystal's, and the bare levels the strained film's.", "bare_work_function_eV": 4.67}, "fit": "8 cells of Nb(110) on 1 of Y₂GeO₅(20-1), with [001] along [010], in 61.5 Å² and 120 atoms; the film is strained by +3.3% and −2.9% in the plane and +0.5% along its normal", "values": {"electron_barrier_eV": 1.58, "hole_barrier_eV": 4.28, "work_of_separation_J_per_m2": 1.92, "shortest_distance_across_A": 2.0, "interface_dipole_eV": 1.4}, "standard_errors": {}, "definitions": {"electron_barrier_eV": "The substrate's conduction edge less the Fermi level.", "hole_barrier_eV": "The Fermi level less the substrate's valence edge.", "work_of_separation_J_per_m2": "The energy to part the interface into two relaxed slabs, with the film still strained.", "shortest_distance_across_A": "The shortest distance between an atom of the substrate and one of the film.", "interface_dipole_eV": "How far joining raises the film's levels against the substrate's, from where a common vacuum level puts them."}, "search": ["the learned potential PET-MAD, with D3's dispersion, relaxed 32 placings, and has a work of separation of 2.08 J/m² for this one", "Y₂GeO₅ ends, before relaxing and in one cell of its face, in O, YO at 1.2 Å, YGeO at 1.5 Å, O₂ at 1.8 Å"], "other_endings": [], "bonding": "shortest distance across 2.00 Å (Nb–O, the film's atom first); contacts within 1.17 times their covalent radii and 0.7 Å of both atoms' shortest: Nb–O 13.0 per nm² at 2.00–2.64 Å, Nb–Ge 1.6 per nm² at 2.65 Å, Nb–Y 1.6 per nm² at 3.05 Å", "structure": {"cell_A": [[6.804, 0.0, 0.0], [-3.402, 9.044, 0.0], [0.0, 0.0, 43.2]], "symbols": "O O Y O Y Ge O O O O Ge Y O Y O O O O Y O Y Ge O O O O Ge Y O Y O O O O Y O Y Ge O O O O Ge Y O Y O O O O Y O Y Ge O O O O Ge Y O Y O O O O Y O Y Ge O O O O Ge Y O Y O O Nb Nb Nb Nb Nb Nb Nb Nb Nb Nb Nb Nb Nb Nb Nb Nb Nb Nb Nb Nb Nb Nb Nb Nb Nb Nb Nb Nb Nb Nb Nb Nb Nb Nb Nb Nb Nb Nb Nb Nb", "substrate_atoms": 80, "positions_from_the_learned_potential_A": [[0.3, 5.42, 7.41], [-0.33, 1.49, 8.14], [1.76, 0.9, 8.51], [1.78, 3.17, 8.55], [-0.34, 3.69, 8.66], [0.66, 6.6, 8.61], [4.33, 4.53, 8.97], [-0.47, 7.99, 8.51], [3.59, 1.7, 9.55], [-0.02, 5.78, 10.07], [3.14, 3.41, 9.61], [-2.22, 6.67, 9.66], [2.24, 7.18, 9.18], [5.42, 0.47, 9.73], [-2.59, 8.91, 10.12], [-0.85, 2.58, 10.63], [2.55, 3.97, 11.15], [4.05, 6.58, 11.7], [1.68, 5.99, 11.87], [2.0, 8.64, 12.0], [-2.54, 8.83, 12.33], [-0.63, 2.99, 12.3], [2.87, 0.81, 12.5], [0.08, 4.54, 12.67], [0.01, 7.14, 12.95], [0.49, 1.87, 13.01], [0.65, 8.76, 13.16], [2.51, 2.92, 13.17], [4.77, 3.1, 13.37], [-1.75, 5.7, 13.49], [2.73, 5.16, 13.71], [-2.35, 7.79, 14.29], [4.46, 0.21, 14.77], [2.73, 2.84, 15.36], [5.05, 2.3, 15.57], [4.77, 4.9, 15.7], [2.51, 5.08, 15.89], [-2.75, 8.29, 15.9], [0.49, 6.13, 16.05], [0.01, 0.86, 16.11], [-0.01, 3.41, 16.58], [2.91, 7.19, 16.64], [-0.65, 5.03, 16.79], [0.89, 8.24, 16.8], [-1.37, 8.42, 17.0], [1.75, 1.97, 17.12], [4.07, 1.44, 17.34], [2.35, 4.07, 17.92], [-1.05, 5.52, 18.4], [0.67, 8.16, 18.99], [-1.65, 7.62, 19.21], [2.03, 1.17, 19.33], [4.29, 1.35, 19.53], [2.75, 4.56, 19.54], [-0.49, 2.41, 19.69], [3.42, 6.15, 19.79], [3.34, 8.73, 20.17], [3.93, 3.45, 20.18], [0.62, 1.28, 20.33], [-0.93, 4.56, 20.38], [1.36, 4.64, 20.65], [1.69, 7.19, 20.88], [-0.64, 6.81, 21.05], [4.68, 0.15, 22.01], [0.86, 1.71, 21.97], [-0.84, 4.51, 22.61], [1.38, 3.77, 22.84], [1.27, 6.21, 23.08], [-0.91, 6.71, 23.27], [3.58, 0.84, 23.22], [3.65, 7.19, 22.84], [3.31, 2.48, 22.75], [2.88, 4.54, 24.28], [-1.21, 8.97, 23.77], [2.66, 6.46, 24.25], [-0.01, 0.36, 23.45], [4.75, 1.13, 24.57], [4.86, 3.42, 24.06], [0.25, 2.5, 24.36], [0.42, 7.81, 25.36], [-1.1, 8.78, 35.79], [-2.79, 8.77, 33.55], [-1.09, 8.77, 31.19], [-2.84, 8.8, 28.75], [-1.19, 8.77, 26.23], [4.0, 6.52, 35.79], [2.31, 6.51, 33.55], [4.01, 6.51, 31.19], [2.31, 6.54, 28.85], [3.98, 6.63, 26.58], [0.6, 1.99, 35.79], [5.71, 1.99, 33.55], [0.61, 1.99, 31.19], [5.69, 1.93, 28.84], [0.55, 2.18, 26.3], [2.3, 8.78, 35.79], [0.61, 8.77, 33.55], [2.31, 8.77, 31.19], [0.59, 8.79, 28.79], [2.08, 8.75, 26.33], [0.6, 6.52, 35.79], [-1.09, 6.51, 33.55], [0.61, 6.51, 31.19], [-1.1, 6.59, 28.89], [0.58, 6.31, 26.7], [-1.1, 4.25, 35.79], [4.01, 4.25, 33.55], [-1.09, 4.25, 31.19], [3.98, 4.24, 28.92], [-1.17, 4.29, 26.9], [4.0, 1.99, 35.79], [2.31, 1.99, 33.55], [4.01, 1.99, 31.19], [2.26, 1.94, 28.82], [3.9, 1.98, 26.65], [2.3, 4.25, 35.79], [0.61, 4.25, 33.55], [2.31, 4.25, 31.19], [0.63, 4.21, 28.91], [2.44, 4.24, 26.37]], "relaxed_positions_A": [[0.3, 5.42, 7.41], [-0.33, 1.49, 8.14], [1.76, 0.9, 8.51], [1.78, 3.17, 8.55], [-0.34, 3.69, 8.66], [0.66, 6.6, 8.61], [4.33, 4.53, 8.97], [-0.47, 7.99, 8.51], [3.59, 1.7, 9.55], [-0.02, 5.78, 10.07], [3.14, 3.41, 9.61], [-2.22, 6.67, 9.66], [2.24, 7.18, 9.18], [5.42, 0.47, 9.73], [-2.59, 8.91, 10.12], [-0.85, 2.58, 10.63], [2.55, 3.97, 11.15], [4.05, 6.58, 11.7], [1.68, 5.99, 11.87], [2.0, 8.64, 12.0], [-2.54, 8.83, 12.33], [-0.63, 2.99, 12.3], [2.87, 0.81, 12.5], [0.08, 4.54, 12.67], [0.01, 7.14, 12.95], [0.49, 1.87, 13.01], [0.65, 8.76, 13.16], [2.51, 2.92, 13.17], [4.77, 3.1, 13.37], [-1.75, 5.7, 13.49], [2.73, 5.16, 13.71], [-2.35, 7.79, 14.29], [4.46, 0.21, 14.77], [2.73, 2.84, 15.36], [5.05, 2.3, 15.57], [4.77, 4.9, 15.7], [2.51, 5.08, 15.89], [-2.75, 8.29, 15.9], [0.49, 6.13, 16.05], [0.01, 0.86, 16.11], [-0.01, 3.41, 16.58], [2.91, 7.19, 16.64], [-0.65, 5.03, 16.79], [0.89, 8.24, 16.8], [-1.37, 8.42, 17.0], [1.75, 1.97, 17.12], [4.07, 1.44, 17.34], [2.35, 4.07, 17.92], [-1.05, 5.52, 18.4], [0.67, 8.16, 18.99], [-1.65, 7.62, 19.21], [2.03, 1.17, 19.33], [4.29, 1.35, 19.53], [2.75, 4.56, 19.54], [-0.49, 2.41, 19.69], [3.41, 6.16, 19.75], [3.34, 8.73, 20.14], [3.95, 3.46, 20.14], [0.62, 1.28, 20.33], [-0.91, 4.57, 20.41], [1.37, 4.64, 20.65], [1.71, 7.2, 20.91], [-0.63, 6.81, 21.01], [4.67, 0.17, 21.99], [0.82, 1.75, 21.96], [-0.85, 4.52, 22.61], [1.36, 3.77, 22.89], [1.27, 6.21, 23.07], [-0.89, 6.74, 23.26], [3.57, 0.86, 23.22], [3.62, 7.21, 22.77], [3.31, 2.5, 22.76], [2.86, 4.56, 24.32], [-1.24, 8.99, 23.67], [2.69, 6.46, 24.21], [-0.03, 0.37, 23.44], [4.72, 1.13, 24.59], [4.85, 3.45, 24.1], [0.23, 2.46, 24.36], [0.35, 7.81, 25.25], [-1.18, 8.73, 35.8], [-2.87, 8.73, 33.56], [-1.17, 8.73, 31.2], [-2.92, 8.75, 28.8], [-1.25, 8.72, 26.3], [3.92, 6.47, 35.8], [2.23, 6.47, 33.56], [3.93, 6.47, 31.2], [2.24, 6.49, 28.88], [3.89, 6.62, 26.57], [0.52, 1.95, 35.8], [5.63, 1.95, 33.56], [0.53, 1.94, 31.2], [5.6, 1.87, 28.81], [0.53, 2.14, 26.32], [2.22, 8.73, 35.8], [0.53, 8.73, 33.56], [2.23, 8.73, 31.2], [0.5, 8.73, 28.81], [1.99, 8.67, 26.34], [0.52, 6.47, 35.8], [-1.17, 6.47, 33.56], [0.53, 6.47, 31.2], [-1.16, 6.54, 28.92], [0.54, 6.34, 26.67], [-1.18, 4.21, 35.8], [3.93, 4.21, 33.56], [-1.17, 4.21, 31.2], [3.91, 4.21, 28.92], [-1.2, 4.31, 26.93], [3.92, 1.95, 35.8], [2.23, 1.95, 33.56], [3.93, 1.94, 31.2], [2.18, 1.91, 28.85], [3.84, 1.95, 26.66], [2.22, 4.21, 35.8], [0.53, 4.21, 33.56], [2.23, 4.21, 31.2], [0.58, 4.17, 28.91], [2.38, 4.2, 26.42]], "largest_force_eV_per_A": 0.075}, "notes_on_the_results": {"warnings": ["The joined cell has rearranged, moving an atom of O in Y₂GeO₅ by 2.2 Å, and another search could end elsewhere.", "The crystals have begun to react or mix, and the values include that. These atoms have lost at least half of their shortest bonds to their own crystal, and are bonded to the other: 1 O of Y₂GeO₅ (from Ge to Nb)."]}, "run_times": ["structure search with the learned potential PET-MAD and D3 (120 atoms): 247 s on 16 vCPUs (AMD EPYC).", "r²SCAN+rVV10 potentials and edges of a bulk crystal in our DFT code (32 atoms): 24 s on 16 vCPUs (Intel Xeon).", "HSE06 band edges of a bulk crystal in our DFT code (32 atoms): 8 s on 60 vCPUs (AMD EPYC).", "r²SCAN+rVV10 relaxation of a slab in our DFT code, 3 runs (40 to 120 atoms): 36 to 412 s each on 16 vCPUs (Intel Xeon).", "r²SCAN+rVV10 single point of a slab in our DFT code, 3 runs (40 to 120 atoms): 84 to 498 s each on 16 vCPUs (Intel Xeon)."]}